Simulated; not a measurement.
{"property": "segregation of a dopant, solute or vacancy to a planar fault", "host": "CdS", "host_structure": "wurtzite", "fault": "I2 stacking fault on (0 0 0 1)", "guest": "Sc on a site of Cd, at a charge of +1", "series": ["Guests on sites of Cd at the I2 stacking fault on (0 0 0 1) in wurtzite CdS"], "definition": "A segregation energy is that of the cell with the guest at a site, less that with it at the reference, 13.1 Å from the fault's middle. A negative one means that the fault binds the guest. The cell has a uniform background of opposite charge, and no free carriers. The record is for this charge alone, which needn't be the stable one. The fault is polar: in r²SCAN an electron's potential energy steps by −0.079 eV across it, as the height rises towards the cation face. So a positive guest lies 0.079 eV higher anywhere above the fault, until free carriers screen the step. Its energies are shifted to count from the crystal on the other side, with the repeated cell's own field taken out. Every method takes r²SCAN's step, so they agree more than they otherwise would.", "method": "r²SCAN, with plane waves and PAW, in a fixed periodic cell of 192 sites, in which the faults lie 27 Å apart and the guest 14.4 Å from its images. The learned potential PET-MAD, which knows no charge, relaxed 20 starts, with the guest or its neighbours pushed off each site. r²SCAN relaxed every atom, from each ideal site, shaken and without symmetry. The plane waves faded out smoothly about a cutoff of 390 eV, with Gaussian smearing of 0.01 eV, and energies are taken to zero width. The k-mesh was 2×2×1, shifted off Γ. The DFT code's search for lower electronic states ran on each final structure, and included magnetic ones. HSE06 and PBEsol repeated the main sites as single points on r²SCAN's structures, at 300 and 300 eV. The structures were scaled by 0.991 for PBEsol, which brings the pure host to that functional's own volume. There is no spin–orbit coupling, and no vibration or temperature. Neighbours are listed out to 3.10 Å, or to 1.22 times the nearest one's distance if that is more.", "known_errors": "No segregation energy has been checked against a measurement. Wider or longer cells moved ten guests' energies by 0.003 eV (3%) on average, and at most by 0.019. A search with about three times the starts, and harder shakes, changed one of 32 cases drawn at random by over 0.01 eV: an interstitial H, by 0.08. None of those guests had a lone pair.", "segregation_energy_on_the_site_nearest_the_fault's_middle_eV": {"r2SCAN": 0.066, "HSE06": 0.067, "PBEsol": 0.069}, "agreement": "The methods agree on the sign. They span 0.003, or 4% of their mean size.", "lowest_site_near_the_fault": {"height_ang": -2.97, "segregation_energy_eV": {"r2SCAN": 0.022, "HSE06": 0.021, "PBEsol": 0.026}}, "sites": [{"height_ang": 0.42, "segregation_energy_eV": {"r2SCAN": 0.066, "HSE06": 0.067, "PBEsol": 0.069}, "r2SCAN": {"without_the_guest": {"stacking": "cubic", "neighbours_ang": "3 S at 2.545, 1 S at 2.550", "bader_charge_e": 0.94}, "neighbours_ang": "4 S at 2.465", "move_off_the_site_ang": 0.0, "bader_charge_e": 1.86, "gap_on_a_mesh_that_misses_the_band_edges_eV": 2.06}}, {"height_ang": -2.97, "segregation_energy_eV": {"r2SCAN": 0.022, "HSE06": 0.021, "PBEsol": 0.026}, "r2SCAN": {"without_the_guest": {"stacking": "cubic", "neighbours_ang": "3 S at 2.544, 1 S at 2.550", "bader_charge_e": 0.94}, "neighbours_ang": "4 S at 2.466", "move_off_the_site_ang": 0.03, "bader_charge_e": 1.86, "gap_on_a_mesh_that_misses_the_band_edges_eV": 2.09}}, {"height_ang": 3.8, "segregation_energy_eV": {"r2SCAN": 0.086}, "r2SCAN": {"without_the_guest": {"stacking": "hexagonal", "neighbours_ang": "4 S at 2.547", "bader_charge_e": 0.94}, "neighbours_ang": "1 S at 2.460, 3 S at 2.467", "move_off_the_site_ang": 0.01, "bader_charge_e": 1.86, "gap_on_a_mesh_that_misses_the_band_edges_eV": 2.06}}, {"height_ang": 10.57, "segregation_energy_eV": {"r2SCAN": 0.079}, "r2SCAN": {"without_the_guest": {"stacking": "hexagonal", "neighbours_ang": "4 S at 2.546", "bader_charge_e": 0.95}, "neighbours_ang": "4 S at 2.465", "move_off_the_site_ang": 0.02, "bader_charge_e": 1.86, "gap_on_a_mesh_that_misses_the_band_edges_eV": 2.1}}, {"height_ang": -13.12, "role": "the reference", "stands_at_eV": 0.0, "r2SCAN": {"without_the_guest": {"stacking": "hexagonal", "neighbours_ang": "4 S at 2.546", "bader_charge_e": 0.95}, "neighbours_ang": "4 S at 2.466", "move_off_the_site_ang": 0.02, "bader_charge_e": 1.86, "gap_on_a_mesh_that_misses_the_band_edges_eV": 2.13}}], "clean_fault_r2SCAN": {"energy_mJ_per_m2": 12.5, "expansion_along_the_normal_ang": 0.011, "volume_for_each_site_ang3": 25.41}, "perfect_crystal_r2SCAN": {"space_group": "P6_3mc (186)", "unstrained_cell_to_which_the_indices_refer": {"a_ang": 4.164, "b_ang": 4.164, "c_ang": 6.765, "alpha": 90.0, "beta": 90.0, "gamma": 120.0}, "bulk_modulus_at_fixed_shape_and_sites_GPa": 60, "unstrained_gap_eV": 1.64}, "structures_r2SCAN": {"about": "The atoms are those nearest the guest, in Å from it, with z along the fault's normal.", "cell_ang": [[12.492, -7.212, 0.0], [0.0, 14.424, 0.0], [-2.082, -1.202, 27.071]], "at_a_height_of_0.42_ang": ["Sc 0.000 0.000 0.000", "S 0.000 0.000 2.464", "S -2.016 -1.164 -0.812", "S 0.000 2.328 -0.812", "S 2.016 -1.164 -0.812", "Cd -2.112 1.219 3.399", "Cd 0.000 -2.439 3.399", "Cd 2.112 1.219 3.399", "Cd 0.000 2.399 -3.430", "Cd 2.077 -1.200 -3.430", "Cd -2.078 -1.199 -3.430", "Cd 2.112 3.620 0.010", "Cd 4.191 0.019 0.010", "Cd -2.079 -3.639 0.010", "Cd 2.079 -3.639 0.010", "Cd -4.191 0.019 0.010", "Cd -2.112 3.620 0.010"], "at_the_reference": ["Sc 0.000 0.000 0.000", "S 0.000 0.000 2.464", "S 2.023 1.168 -0.790", "S 0.000 -2.336 -0.790", "S -2.023 1.168 -0.791", "Cd 2.088 1.206 -3.404", "Cd 0.000 -2.411 -3.404", "Cd -2.088 1.206 -3.405", "Cd 2.107 1.217 3.412", "S 0.000 0.000 -4.190", "Cd 0.000 -2.434 3.412", "Cd -2.108 1.217 3.412", "Cd 2.081 3.642 0.028", "Cd 4.194 -0.019 0.028", "Cd -2.114 -3.623 0.028", "Cd 2.113 -3.624 0.029", "Cd -4.195 -0.019 0.028", "Cd -2.082 3.642 0.028"]}, "run_times": ["r²SCAN relaxation of the perfect crystal, in the DFT code (4 atoms): 13 s on 8 vCPUs (AMD EPYC).", "r²SCAN relaxation of a fault, with single points of it and of the perfect crystal, in the DFT code, 2 runs (16 to 28 atoms): 48 to 84 s each on 16 vCPUs (AMD EPYC).", "a search of a guest's sites and forms on the learned potential PET-MAD (192 atoms): 103 s on 16 vCPUs (AMD EPYC).", "r²SCAN runs of the wide cell without a guest, in the DFT code, 2 runs (192 atoms): 46 to 212 s each on 16 vCPUs (Intel Xeon).", "r²SCAN relaxation and single point of a guest at one site, in the DFT code, 5 runs (192 atoms): 675 to 1,214 s each on 16 vCPUs (AMD EPYC, Intel Xeon).", "HSE06 single points on r²SCAN's structures, in the DFT code (192 atoms): 76 s on one H100.", "PBEsol search for the perfect crystal's volume, in the DFT code (4 atoms): 5 s on 8 vCPUs (AMD EPYC).", "PBEsol single points on r²SCAN's structures, in the DFT code, 3 runs (192 atoms): 283 to 494 s each on 16 vCPUs (AMD EPYC, Intel Xeon)."]}